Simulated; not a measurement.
{"material": "Pbcn Rh₂O₃(100) on R-3c Fe₂O₃(01-12)", "family": "junctions of semiconductors and insulators", "design": {"substrate": "Fe2O3", "film": "Rh2O3", "fit": 1}, "method": "One abrupt interface between two stoichiometric slabs in vacuum, at 0 K, with the film strained to the substrate. Indices are on the axes of each space group's standard setting. Each crystal was relaxed beforehand in r²SCAN+rVV10 in VASP. The learned potential PET-MAD ranked its faces and endings, and with D3 chose the arrangement, and but for magnetic metals and some other magnets set the film's thinning and inner displacements and each slab's far face, which DFT holds as they are. r²SCAN+rVV10 in our DFT code (PAW, 480 eV, dipole correction) relaxed up to 6 Å on each side of the interface, and the same atoms of each slab alone, for up to three pairs of endings. The values are those of the pair with the highest work of separation less the cost of its two cuts, which is the potential's less what the bare slabs gain in DFT. Band edges are those of the unstrained bulk crystals in HSE06, plus any spin–orbit shift from r²SCAN in VASP, lined up by the atoms' potentials in each slab's middle, and followed to the interface along any field there.", "check_against_measurements": {"summary": "The valence offsets were compared with published measurements on 103 pairs, whatever face was measured, and the conduction offsets on 40, many of them derived from measured gaps. They were 0.91 and 0.93 eV off (root mean square). Half of the valence offsets were within 0.38 eV, but 19 missed by over 1 eV, and the worst by 3.9 eV. Sorted afterwards, those with a face that is said to be made neutral by a partly filled plane, or with a warning of a field, did no better than predicting no change, and those with a gap of over 6 eV were about 1.2 eV off. The work and the dipole are unchecked. About a fifth of the library was added after this comparison: most of its magnets, ordered alloys and semimetals, every crystal of over 24 atoms, and those with Pr, Nd or a noble gas.", "properties": {"valence offset": {"bar": "missed, with a mean error in a change of 0.92 eV, against a bar of 0.35 and 1.76 for predicting no change", "least_change_taken_as_resolved": "0.95 eV"}, "conduction offset": {"bar": "missed, with a mean error in a change of 0.70 eV, against a bar of 0.35 and 1.42 for predicting no change", "least_change_taken_as_resolved": "0.95 eV"}}}, "known_limit": "Our DFT code often warns that a k-mesh, which is shifted off Γ, lacks the crystal's symmetry. For 107 bulk crystals with that warning, the HSE06 gaps were within 0.1 eV of VASP's. Its effect on the slabs is untested.", "warnings": ["HSE06 can miss a magnet's gap by over 1 eV. It makes those of iron(III)'s and chromium(III)'s oxides too wide, and those of manganese(II)'s compounds too narrow.", "Nothing tests how far the two crystals would react in time, or whether this interface could be grown. Other faces, endings or oxygen contents can give very different values."], "substrate": {"formula": "Fe2O3", "space_group": "R-3c", "lattice_lengths_A": [4.993, 4.993, 13.698], "face": "(01-12)", "cells_in_the_ending": 1, "outer_planes_before_relaxing": "O₂, Fe₂ at 0.4 Å, O₂ at 1.1 Å, Fe₂ at 1.9 Å", "on_the_relaxed_bare_face": "each element's outermost atom lies at a depth of 0.0 Å for O and 0.4 Å for Fe", "space_group_note": "The group is that without the spins. The cell was relaxed in a magnetic order of lower symmetry.", "hse06_gap_eV": 3.44, "r2scan_rvv10_gap_without_spin_orbit_coupling_eV": 1.54, "spin_orbit_coupling_included": false, "bare_ionisation_energy_eV": 6.96, "bare_electron_affinity_eV": 3.52}, "film": {"formula": "Rh2O3", "space_group": "Pbcn", "lattice_lengths_A": [7.244, 5.177, 5.38], "face": "(100)", "cells_in_the_ending": 1, "outer_planes_before_relaxing": "O₂, Rh₂ at 0.3 Å, O₂ at 1.1 Å, Rh₂ at 1.9 Å", "on_the_relaxed_bare_face": "each element's outermost atom lies at a depth of 0.0 Å for O and 0.3 Å for Rh", "note": "The lattice lengths are the unstrained crystal's, and the bare levels the strained film's.", "hse06_gap_eV": 2.56, "r2scan_rvv10_gap_without_spin_orbit_coupling_eV": 0.99, "spin_orbit_coupling_included": true, "bare_ionisation_energy_eV": 6.09, "bare_electron_affinity_eV": 3.53}, "fit": "1 cell of Rh₂O₃(100) on 1 of Fe₂O₃(01-12), with [010] along [2-1-10], in 27.0 Å² and 130 atoms; the film is strained by +0.4% and −3.6% in the plane and +1.4% along its normal", "values": {"valence_offset_eV": 0.45, "conduction_offset_eV": -0.43, "work_of_separation_J_per_m2": 3.19, "shortest_distance_across_A": 1.99, "interface_dipole_eV": -0.41, "alignment": "straddling (type I), with the lower conduction edge in Rh₂O₃ and the higher valence edge in Rh₂O₃"}, "standard_errors": {}, "definitions": {"valence_offset_eV": "The film's valence edge less the substrate's.", "conduction_offset_eV": "The film's conduction edge less the substrate's.", "work_of_separation_J_per_m2": "The energy to part the interface into two relaxed slabs, with the film still strained.", "shortest_distance_across_A": "The shortest distance between an atom of the substrate and one of the film.", "interface_dipole_eV": "How far joining raises the film's levels against the substrate's, from where a common vacuum level puts them."}, "search": ["the learned potential PET-MAD, with D3's dispersion, relaxed 32 placings, and has a work of separation of 3.53 J/m² for this one", "Fe₂O₃ ends, before relaxing and in one cell of its face, in O₂, Fe₂ at 0.4 Å, O₂ at 1.1 Å, Fe₂ at 1.9 Å", "Rh₂O₃ ends, before relaxing and in one cell of its face, in O₂, Rh₂ at 0.3 Å, O₂ at 1.1 Å, Rh₂ at 1.9 Å", "the potential has no spin, and was given Ga in place of Fe"], "other_endings": [], "bonding": "shortest distance across 1.99 Å (O–Fe, the film's atom first); contacts within 1.17 times their covalent radii and 0.7 Å of both atoms' shortest: O–Fe 7.4 per nm² at 1.99 Å, Rh–O 7.4 per nm² at 2.02 Å", "magnetism": ["bulk Fe₂O₃ is antiferromagnetic, with 3.9 µB on Fe, which came lowest from 10 collinear starts in VASP's r²SCAN before it was relaxed, by 102 meV for each magnetic atom; longer and non-collinear orders weren't tried, and the real crystal's may differ", "in our DFT code's spheres, which differ from VASP's, its magnetic atoms nearest the interface have 3.7 µB on Fe, against 3.5 µB on Fe at the bare face; inside the slab they have 3.7 µB on Fe", "Fe₂O₃'s cells are counted as magnetic ones, and its slab's moments needn't cancel", "with spins started as in the bulk, the joined cell has 0.0 µB, and its parts 0.0"], "moments_of_the_structures_atoms_bohr_magnetons": [0.17, -0.17, 3.57, -3.57, 0.0, -0.0, 3.7, -3.7, 0.07, -0.07, 0.01, -0.01, 3.65, -3.65, 0.0, -0.01, 3.69, -3.69, 0.0, -0.0, 0.0, -0.0, 3.69, -3.69, -0.0, 0.0, 3.69, -3.69, 0.0, -0.0, -0.0, 0.0, 3.69, -3.69, 0.0, -0.0, 3.69, -3.69, 0.0, -0.0, 0.0, -0.0, 3.69, -3.69, 0.0, -0.0, 3.67, -3.67, 0.01, -0.01, 0.01, -0.01, 3.68, -3.68, -0.0, 0.0, 3.7, -3.7, 0.13, -0.13, -0.0, 0.0, 0.0, 0.0, -0.0, 0.0, 0.0, -0.0, -0.0, -0.0, -0.0, -0.0, -0.0, -0.0, -0.0, 0.0, -0.0, 0.0, -0.0, 0.0, -0.0, 0.0, -0.0, 0.0, -0.0, 0.0, -0.0, 0.0, -0.0, 0.0, 0.0, -0.0, 0.0, -0.0, 0.0, -0.0, -0.0, 0.0, -0.0, 0.0, -0.0, 0.0, 0.0, -0.0, 0.0, -0.0, 0.0, -0.0, -0.0, 0.0, 0.0, -0.0, -0.0, 0.0, 0.0, -0.0, -0.0, 0.0, 0.01, -0.01, -0.01, 0.01, 0.01, -0.01, 0.0, -0.0, 0.03, -0.03, -0.08, 0.08], "structure": {"cell_A": [[4.993, 0.0, 0.0], [0.0, 5.4, 0.0], [0.0, 0.0, 60.48]], "symbols": "O O Fe Fe O O Fe Fe O O O O Fe Fe O O Fe Fe O O O O Fe Fe O O Fe Fe O O O O Fe Fe O O Fe Fe O O O O Fe Fe O O Fe Fe O O O O Fe Fe O O Fe Fe O O O O Rh Rh O O Rh Rh O O O O Rh Rh O O Rh Rh O O O O Rh Rh O O Rh Rh O O O O Rh Rh O O Rh Rh O O O O Rh Rh O O Rh Rh O O O O Rh Rh O O Rh Rh O O O O Rh Rh O O Rh Rh O O", "substrate_atoms": 60, "positions_from_the_learned_potential_A": [[0.75, 4.18, 7.23], [1.75, 1.48, 7.23], [2.33, 3.27, 7.65], [0.17, 0.57, 7.65], [4.03, 2.06, 8.19], [3.46, 4.76, 8.19], [4.95, 3.57, 9.0], [2.54, 0.88, 9.0], [1.71, 2.82, 9.44], [0.79, 0.13, 9.44], [3.27, 1.04, 10.78], [4.22, 3.74, 10.78], [0.0, 0.26, 11.16], [2.49, 2.96, 11.16], [1.53, 4.46, 11.88], [0.96, 1.76, 11.88], [2.5, 0.54, 12.65], [0.0, 3.24, 12.65], [4.23, 5.17, 13.01], [3.26, 2.47, 13.01], [0.77, 3.36, 14.41], [1.73, 0.66, 14.41], [2.5, 2.6, 14.77], [4.99, 5.3, 14.77], [4.03, 1.37, 15.54], [3.46, 4.07, 15.54], [0.0, 2.85, 16.31], [2.5, 0.15, 16.31], [1.73, 2.08, 16.66], [0.77, 4.78, 16.66], [3.26, 0.27, 18.07], [4.23, 2.97, 18.07], [4.99, 4.9, 18.42], [2.5, 2.2, 18.42], [1.53, 3.68, 19.19], [0.96, 0.98, 19.19], [2.5, 5.16, 19.97], [0.0, 2.46, 19.97], [4.23, 4.39, 20.32], [3.26, 1.69, 20.32], [0.77, 2.58, 21.73], [1.73, 5.28, 21.73], [2.5, 1.81, 22.08], [4.99, 4.51, 22.08], [4.01, 0.6, 22.83], [3.48, 3.3, 22.83], [4.99, 2.09, 23.56], [2.5, 4.79, 23.56], [1.73, 1.32, 23.92], [0.77, 4.02, 23.92], [3.25, 4.94, 25.32], [4.23, 2.24, 25.32], [4.99, 4.18, 25.66], [2.49, 1.48, 25.66], [1.51, 2.96, 26.45], [0.98, 0.26, 26.45], [2.5, 4.46, 27.15], [4.98, 1.76, 27.15], [4.22, 3.68, 27.48], [3.27, 0.98, 27.48], [1.81, 0.71, 53.25], [0.68, 3.4, 53.25], [2.43, 4.26, 52.92], [0.06, 1.56, 52.92], [3.45, 2.7, 52.22], [4.03, 5.39, 52.22], [4.97, 3.86, 51.4], [2.51, 1.16, 51.4], [0.69, 1.92, 51.04], [1.8, 4.63, 51.04], [4.29, 4.66, 49.6], [3.19, 1.96, 49.6], [4.98, 1.16, 49.27], [2.5, 3.86, 49.27], [1.52, 5.4, 48.48], [0.96, 2.7, 48.48], [2.49, 1.52, 47.7], [4.99, 4.23, 47.7], [3.18, 3.44, 47.36], [4.29, 0.74, 47.36], [1.8, 0.74, 45.93], [0.69, 3.44, 45.93], [2.49, 4.22, 45.6], [4.99, 1.52, 45.6], [3.46, 2.7, 44.81], [4.02, 5.4, 44.81], [4.99, 3.87, 44.02], [2.49, 1.17, 44.02], [0.69, 1.96, 43.69], [1.8, 4.66, 43.69], [4.29, 4.66, 42.25], [3.19, 1.96, 42.26], [4.99, 1.17, 41.93], [2.49, 3.88, 41.92], [1.52, 5.4, 41.14], [0.96, 2.7, 41.14], [2.49, 1.52, 40.35], [4.99, 4.23, 40.35], [3.18, 3.44, 40.02], [4.29, 0.74, 40.02], [1.8, 0.74, 38.59], [0.69, 3.44, 38.58], [2.49, 4.22, 38.25], [4.99, 1.52, 38.25], [3.46, 2.7, 37.46], [4.02, 5.4, 37.46], [4.99, 3.87, 36.68], [2.49, 1.17, 36.68], [0.69, 1.96, 36.35], [1.8, 4.66, 36.35], [4.29, 4.66, 34.91], [3.19, 1.96, 34.91], [4.99, 1.17, 34.58], [2.49, 3.88, 34.58], [1.52, 5.4, 33.8], [0.97, 2.7, 33.8], [2.5, 1.52, 33.01], [4.99, 4.22, 33.01], [3.18, 3.44, 32.67], [4.31, 0.74, 32.67], [1.81, 0.75, 31.25], [0.68, 3.45, 31.25], [2.49, 4.2, 30.9], [0.0, 1.5, 30.9], [3.47, 2.66, 30.1], [4.02, 5.36, 30.1], [4.98, 3.79, 29.35], [2.5, 1.09, 29.35], [0.71, 1.95, 28.96], [1.78, 4.65, 28.96]], "relaxed_positions_A": [[0.75, 4.18, 7.23], [1.75, 1.48, 7.23], [2.33, 3.27, 7.65], [0.17, 0.57, 7.65], [4.03, 2.06, 8.19], [3.46, 4.76, 8.19], [4.95, 3.57, 9.0], [2.54, 0.88, 9.0], [1.71, 2.82, 9.44], [0.79, 0.13, 9.44], [3.27, 1.04, 10.78], [4.22, 3.74, 10.78], [0.0, 0.26, 11.16], [2.49, 2.96, 11.16], [1.53, 4.46, 11.88], [0.96, 1.76, 11.88], [2.5, 0.54, 12.65], [0.0, 3.24, 12.65], [4.23, 5.17, 13.01], [3.26, 2.47, 13.01], [0.77, 3.36, 14.41], [1.73, 0.66, 14.41], [2.5, 2.6, 14.77], [4.99, 5.3, 14.77], [4.03, 1.37, 15.54], [3.46, 4.07, 15.54], [0.0, 2.85, 16.31], [2.5, 0.15, 16.31], [1.73, 2.08, 16.66], [0.77, 4.78, 16.66], [3.26, 0.27, 18.07], [4.23, 2.97, 18.07], [4.99, 4.9, 18.42], [2.5, 2.2, 18.42], [1.53, 3.68, 19.19], [0.96, 0.98, 19.19], [2.5, 5.16, 19.97], [0.0, 2.46, 19.97], [4.23, 4.39, 20.32], [3.26, 1.69, 20.32], [0.77, 2.58, 21.73], [1.73, 5.28, 21.73], [2.5, 1.81, 22.08], [4.99, 4.51, 22.08], [4.03, 0.59, 22.84], [3.46, 3.29, 22.84], [4.99, 2.08, 23.6], [2.5, 4.77, 23.6], [1.72, 1.32, 23.95], [0.77, 4.02, 23.95], [3.27, 4.93, 25.34], [4.22, 2.23, 25.34], [5.01, 4.18, 25.7], [2.48, 1.48, 25.7], [1.53, 2.96, 26.48], [0.96, 0.26, 26.48], [2.52, 4.45, 27.22], [4.97, 1.75, 27.22], [4.22, 3.65, 27.55], [3.26, 0.95, 27.55], [1.81, 0.69, 53.3], [0.68, 3.39, 53.3], [2.43, 4.24, 52.97], [0.06, 1.54, 52.97], [3.45, 2.68, 52.27], [4.03, 5.38, 52.27], [4.97, 3.84, 51.45], [2.51, 1.14, 51.45], [0.69, 1.91, 51.09], [1.8, 4.61, 51.09], [4.29, 4.65, 49.64], [3.19, 1.94, 49.65], [4.98, 1.15, 49.32], [2.5, 3.85, 49.32], [1.52, 5.38, 48.53], [0.96, 2.68, 48.53], [2.49, 1.51, 47.75], [4.99, 4.21, 47.75], [3.18, 3.43, 47.41], [4.29, 0.73, 47.41], [1.8, 0.72, 45.98], [0.69, 3.43, 45.98], [2.49, 4.21, 45.65], [4.99, 1.51, 45.65], [3.46, 2.68, 44.86], [4.02, 5.38, 44.86], [4.99, 3.86, 44.07], [2.5, 1.16, 44.07], [0.7, 1.94, 43.74], [1.8, 4.64, 43.74], [4.3, 4.64, 42.3], [3.19, 1.94, 42.31], [4.99, 1.16, 41.97], [2.49, 3.86, 41.97], [1.53, 5.38, 41.19], [0.96, 2.69, 41.19], [2.49, 1.51, 40.4], [4.99, 4.21, 40.4], [3.18, 3.43, 40.07], [4.29, 0.73, 40.07], [1.8, 0.72, 38.64], [0.69, 3.43, 38.63], [2.49, 4.21, 38.3], [4.99, 1.51, 38.3], [3.46, 2.68, 37.51], [4.02, 5.38, 37.51], [4.99, 3.86, 36.73], [2.5, 1.16, 36.73], [0.7, 1.94, 36.4], [1.8, 4.64, 36.4], [4.3, 4.64, 34.96], [3.19, 1.94, 34.96], [4.99, 1.16, 34.63], [2.49, 3.86, 34.63], [1.53, 5.39, 33.85], [0.97, 2.69, 33.85], [2.5, 1.51, 33.07], [4.99, 4.21, 33.07], [3.19, 3.42, 32.72], [4.3, 0.72, 32.72], [1.81, 0.73, 31.31], [0.69, 3.43, 31.31], [2.49, 4.18, 30.96], [0.0, 1.48, 30.96], [3.46, 2.64, 30.16], [4.03, 5.34, 30.16], [4.98, 3.76, 29.42], [2.51, 1.06, 29.42], [0.72, 1.92, 29.05], [1.77, 4.62, 29.05]], "largest_force_eV_per_A": 0.035}, "run_times": ["structure search with the learned potential PET-MAD and D3 (130 atoms): 405 s on 16 vCPUs (AMD EPYC).", "r²SCAN+rVV10 potentials and edges of a bulk crystal in our DFT code, 2 runs (10 to 20 atoms): 8 to 10 s each on 16 vCPUs (AMD EPYC).", "HSE06 band edges of a bulk crystal in our DFT code (10 atoms): 16 s on 16 vCPUs (AMD EPYC).", "HSE06 band edges of a bulk crystal in our DFT code (20 atoms): 6 s on 60 vCPUs (AMD EPYC).", "r²SCAN+rVV10 relaxation of a slab in our DFT code, 3 runs (60 to 130 atoms): 258 to 1,675 s each on 16 vCPUs (Intel Xeon).", "r²SCAN+rVV10 single point of a slab in our DFT code, 3 runs (60 to 130 atoms): 40 to 406 s each on 16 vCPUs (AMD EPYC, Intel Xeon)."]}